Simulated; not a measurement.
{"material": "R-3 CaSnF₆(01-12) on 4H SiC(10-10)", "family": "junctions of semiconductors and insulators", "design": {"substrate": "SiC 4H", "film": "CaSnF6", "fit": 1}, "method": "One abrupt interface between two stoichiometric slabs in vacuum, at 0 K, with the film strained to the substrate. Indices are on the axes of each space group's standard setting. Each crystal was relaxed beforehand in r²SCAN+rVV10 in VASP. The learned potential PET-MAD ranked its faces and endings, and with D3 chose the arrangement, and but for magnetic metals and some other magnets set the film's thinning and inner displacements and each slab's far face, which DFT holds as they are. r²SCAN+rVV10 in our DFT code (PAW, 480 eV, dipole correction) relaxed up to 6 Å on each side of the interface, and the same atoms of each slab alone, for up to three pairs of endings. The values are those of the pair with the highest work of separation less the cost of its two cuts, which is the potential's less what the bare slabs gain in DFT. Band edges are those of the unstrained bulk crystals in HSE06, plus any spin–orbit shift from r²SCAN in VASP, lined up by the atoms' potentials in each slab's middle, and followed to the interface along any field there.", "check_against_measurements": {"summary": "The valence offsets were compared with published measurements on 103 pairs, whatever face was measured, and the conduction offsets on 40, many of them derived from measured gaps. They were 0.91 and 0.93 eV off (root mean square). Half of the valence offsets were within 0.38 eV, but 19 missed by over 1 eV, and the worst by 3.9 eV. Sorted afterwards, those with a face that is said to be made neutral by a partly filled plane, or with a warning of a field, did no better than predicting no change, and those with a gap of over 6 eV were about 1.2 eV off. The work and the dipole are unchecked. About a fifth of the library was added after this comparison: most of its magnets, ordered alloys and semimetals, every crystal of over 24 atoms, and those with Pr, Nd or a noble gas.", "properties": {"valence offset": {"bar": "missed, with a mean error in a change of 0.92 eV, against a bar of 0.35 and 1.76 for predicting no change", "least_change_taken_as_resolved": "0.95 eV"}, "conduction offset": {"bar": "missed, with a mean error in a change of 0.70 eV, against a bar of 0.35 and 1.42 for predicting no change", "least_change_taken_as_resolved": "0.95 eV"}}}, "known_limit": "Our DFT code often warns that a k-mesh, which is shifted off Γ, lacks the crystal's symmetry. For 107 bulk crystals with that warning, the HSE06 gaps were within 0.1 eV of VASP's. Its effect on the slabs is untested.", "warnings": ["Nothing tests how far the two crystals would react in time, or whether this interface could be grown. Other faces, endings or oxygen contents can give very different values."], "caution": "Some of these results are doubtful; see the notes after them.", "substrate": {"formula": "SiC", "space_group": "P6_3mc (4H)", "lattice_lengths_A": [3.074, 3.074, 10.063], "face": "(10-10)", "cells_in_the_ending": 1, "outer_planes_before_relaxing": "SiC, Si₂C₂ at 0.9 Å, SiC at 1.8 Å, SiC at 2.7 Å", "on_the_relaxed_bare_face": "each element's outermost atom lies at a depth of 0.0 Å for C and 0.1 Å for Si", "hse06_gap_eV": 3.14, "r2scan_rvv10_gap_without_spin_orbit_coupling_eV": 2.57, "spin_orbit_coupling_included": false, "bare_ionisation_energy_eV": 6.4, "bare_electron_affinity_eV": 3.25}, "film": {"formula": "CaSnF6", "space_group": "R-3", "lattice_lengths_A": [5.176, 5.176, 15.222], "face": "(01-12)", "cells_in_the_ending": 1, "outer_planes_before_relaxing": "F, F₂ at 1.2 Å, CaSn at 1.8 Å, F₂ at 2.4 Å (the cut goes through a plane of F₂, and leaves it partly filled, with F)", "on_the_relaxed_bare_face": "each element's outermost atom lies at a depth of 0.0 Å for F, 1.7 Å for Sn and 1.8 Å for Ca", "note": "The lattice lengths are the unstrained crystal's, and the bare levels the strained film's.", "hse06_gap_eV": 7.97, "r2scan_rvv10_gap_without_spin_orbit_coupling_eV": 6.47, "spin_orbit_coupling_included": true, "bare_ionisation_energy_eV": 11.7, "bare_electron_affinity_eV": 3.73}, "fit": "2 cells of CaSnF₆(01-12) on 2 of SiC(10-10), with [01-1-1] along [1-210], in 61.9 Å² and 192 atoms; the film is strained by +4.4% and −2.8% in the plane and +0.1% along its normal", "values": {"valence_offset_eV": -4.65, "conduction_offset_eV": 0.18, "work_of_separation_J_per_m2": 2.19, "shortest_distance_across_A": 1.63, "interface_dipole_eV": 0.66, "alignment": "straddling (type I), with the lower conduction edge in SiC and the higher valence edge in SiC"}, "standard_errors": {}, "definitions": {"valence_offset_eV": "The film's valence edge less the substrate's.", "conduction_offset_eV": "The film's conduction edge less the substrate's.", "work_of_separation_J_per_m2": "The energy to part the interface into two relaxed slabs, with the film still strained.", "shortest_distance_across_A": "The shortest distance between an atom of the substrate and one of the film.", "interface_dipole_eV": "How far joining raises the film's levels against the substrate's, from where a common vacuum level puts them."}, "search": ["the learned potential PET-MAD, with D3's dispersion, relaxed 32 placings, and has a work of separation of 2.48 J/m² for this one", "SiC ends, before relaxing and in one cell of its face, in SiC, Si₂C₂ at 0.9 Å, SiC at 1.8 Å, SiC at 2.7 Å", "CaSnF₆ ends, before relaxing and in one cell of its face, in F, F₂ at 1.2 Å, CaSn at 1.8 Å, F₂ at 2.4 Å (the cut goes through a plane of F₂, and leaves it partly filled, with F)"], "other_endings": [], "bonding": "shortest distance across 1.63 Å (F–Si, the film's atom first); contacts within 1.17 times their covalent radii and 0.7 Å of both atoms' shortest: F–Si 6.5 per nm² at 1.63–1.68 Å, Sn–C 1.6 per nm² at 2.23 Å", "structure": {"cell_A": [[6.148, 0.0, 0.0], [0.0, 10.063, 0.0], [0.0, 0.0, 51.2]], "symbols": "Si C Si Si C C Si C Si C Si Si C C Si C Si C Si Si C C Si C Si C Si Si C C Si C Si C Si Si C C Si C Si C Si Si C C Si C Si C Si Si C C Si C Si C Si Si C C Si C Si C Si Si C C Si C Si C Si Si C C Si C Si C Si Si C C Si C Si C Si Si C C Si C Si C Si Si C C Si C Si C Si Si C C Si C F F F Ca Sn F F F F F F Ca Sn F F F F F F Ca Sn F F F F F F Ca Sn F F F F F F Ca Sn F F F F F F Ca Sn F F F F F F Ca Sn F F F F F F Ca Sn F F F F F F Ca Sn F F F F F F Ca Sn F F F", "substrate_atoms": 112, "positions_from_the_learned_potential_A": [[1.54, 2.4, 6.96], [1.54, 0.69, 6.9], [3.07, 9.98, 7.51], [3.07, 5.07, 7.81], [3.07, 8.19, 7.75], [3.07, 3.26, 7.52], [1.54, 7.62, 8.48], [1.54, 5.69, 8.55], [0.0, 2.47, 9.46], [6.15, 0.63, 9.43], [1.54, 0.0, 10.3], [1.54, 5.05, 10.36], [1.54, 8.18, 10.33], [1.54, 3.17, 10.28], [3.07, 7.58, 11.2], [3.07, 5.66, 11.2], [1.54, 2.52, 12.09], [1.54, 0.62, 12.09], [3.07, 0.0, 12.98], [3.07, 5.03, 12.98], [3.07, 8.18, 12.98], [3.07, 3.15, 12.98], [1.54, 7.55, 13.87], [1.54, 5.66, 13.87], [0.0, 2.52, 14.75], [0.0, 0.62, 14.75], [1.54, 0.0, 15.64], [1.54, 5.03, 15.64], [1.54, 8.18, 15.64], [1.54, 3.15, 15.64], [3.07, 7.55, 16.53], [3.07, 5.66, 16.53], [1.54, 2.52, 17.41], [1.54, 0.62, 17.41], [3.07, 0.0, 18.3], [3.07, 5.03, 18.3], [3.07, 8.18, 18.3], [3.07, 3.15, 18.3], [1.54, 7.55, 19.19], [1.54, 5.66, 19.19], [0.0, 2.54, 20.09], [0.01, 0.64, 20.07], [1.54, 0.01, 20.94], [1.55, 5.04, 20.99], [1.53, 8.19, 20.97], [1.55, 3.15, 20.94], [3.08, 7.54, 21.84], [3.1, 5.67, 21.86], [1.55, 2.54, 22.78], [1.55, 0.62, 22.7], [0.02, 0.03, 23.55], [0.06, 5.02, 23.67], [6.1, 8.22, 23.68], [0.02, 3.21, 23.45], [1.53, 7.52, 24.41], [1.56, 5.77, 24.38], [4.61, 2.4, 6.96], [4.61, 0.69, 6.9], [6.15, 9.98, 7.51], [6.15, 5.07, 7.81], [6.15, 8.19, 7.75], [6.15, 3.26, 7.52], [4.61, 7.62, 8.48], [4.61, 5.69, 8.55], [3.07, 2.47, 9.46], [3.07, 0.63, 9.43], [4.61, 0.0, 10.3], [4.61, 5.05, 10.36], [4.61, 8.18, 10.33], [4.61, 3.17, 10.28], [6.15, 7.58, 11.2], [6.15, 5.66, 11.2], [4.61, 2.52, 12.09], [4.61, 0.62, 12.09], [6.15, 0.0, 12.98], [6.15, 5.03, 12.98], [6.15, 8.18, 12.98], [6.15, 3.15, 12.98], [4.61, 7.55, 13.87], [4.61, 5.66, 13.87], [3.07, 2.52, 14.75], [3.07, 0.62, 14.75], [4.61, 0.0, 15.64], [4.61, 5.03, 15.64], [4.61, 8.18, 15.64], [4.61, 3.15, 15.64], [6.15, 7.55, 16.53], [6.15, 5.66, 16.53], [4.61, 2.52, 17.41], [4.61, 0.62, 17.41], [6.15, 0.0, 18.3], [6.15, 5.03, 18.3], [6.15, 8.18, 18.3], [6.15, 3.15, 18.3], [4.61, 7.55, 19.19], [4.61, 5.66, 19.19], [3.08, 2.53, 20.09], [3.08, 0.63, 20.07], [4.62, 0.02, 20.96], [4.61, 5.04, 20.98], [4.61, 8.2, 20.96], [4.61, 3.15, 20.94], [6.13, 7.54, 21.85], [6.14, 5.68, 21.84], [4.61, 2.56, 22.81], [4.62, 0.65, 22.74], [3.08, 0.01, 23.55], [3.06, 4.99, 23.74], [3.07, 8.21, 23.6], [3.07, 3.2, 23.49], [4.56, 7.48, 24.48], [4.66, 5.62, 24.56], [1.86, 4.35, 44.3], [6.07, 6.11, 43.16], [2.74, 6.76, 43.08], [4.66, 7.69, 42.47], [1.62, 5.19, 42.6], [0.43, 3.71, 41.99], [3.33, 4.37, 41.96], [1.36, 5.93, 40.77], [4.4, 6.91, 40.44], [2.42, 3.5, 39.25], [5.2, 4.22, 39.22], [1.04, 5.19, 38.65], [4.12, 7.71, 38.65], [3.04, 6.15, 38.09], [5.82, 6.88, 38.06], [3.79, 3.45, 36.86], [0.67, 4.42, 36.58], [4.79, 6.02, 35.38], [1.42, 6.75, 35.36], [3.42, 7.71, 34.79], [0.34, 5.19, 34.79], [5.42, 3.64, 34.22], [2.05, 4.37, 34.19], [0.02, 5.97, 32.99], [3.04, 6.94, 32.71], [1.02, 3.5, 31.52], [3.8, 4.23, 31.49], [5.79, 5.19, 30.92], [2.72, 7.71, 30.92], [1.56, 6.24, 30.1], [4.3, 6.75, 30.25], [2.39, 3.43, 29.11], [5.33, 4.56, 28.62], [3.17, 5.36, 27.27], [5.85, 6.6, 27.21], [1.74, 6.83, 27.78], [5.01, 4.85, 26.63], [4.21, 3.02, 26.47], [0.7, 4.07, 26.53], [4.18, 7.92, 25.98], [1.86, 9.38, 44.3], [6.07, 1.08, 43.16], [2.74, 1.73, 43.08], [4.66, 2.66, 42.47], [1.62, 0.16, 42.6], [0.43, 8.74, 41.99], [3.33, 9.4, 41.96], [1.36, 0.9, 40.77], [4.4, 1.88, 40.44], [2.42, 8.53, 39.25], [5.2, 9.26, 39.22], [1.04, 0.16, 38.65], [4.12, 2.68, 38.65], [3.04, 1.12, 38.09], [5.82, 1.85, 38.06], [3.79, 8.48, 36.86], [0.67, 9.45, 36.58], [4.79, 0.98, 35.38], [1.42, 1.72, 35.36], [3.42, 2.67, 34.79], [0.34, 0.16, 34.79], [5.42, 8.67, 34.22], [2.05, 9.4, 34.19], [0.02, 0.93, 32.99], [3.04, 1.9, 32.71], [1.02, 8.53, 31.52], [3.8, 9.27, 31.49], [5.79, 0.16, 30.92], [2.72, 2.68, 30.92], [1.67, 1.08, 30.45], [4.46, 1.89, 30.36], [2.53, 8.42, 29.08], [5.62, 9.05, 29.07], [3.36, 0.86, 28.06], [0.28, 1.48, 27.96], [2.1, 2.41, 27.11], [5.09, 0.01, 27.31], [3.0, 0.55, 25.08], [1.54, 8.21, 25.93], [0.18, 0.69, 25.01]], "relaxed_positions_A": [[1.54, 2.4, 6.96], [1.54, 0.69, 6.9], [3.07, 9.98, 7.51], [3.07, 5.07, 7.81], [3.07, 8.19, 7.75], [3.07, 3.26, 7.52], [1.54, 7.62, 8.48], [1.54, 5.69, 8.55], [0.0, 2.47, 9.46], [6.15, 0.63, 9.43], [1.54, 0.0, 10.3], [1.54, 5.05, 10.36], [1.54, 8.18, 10.33], [1.54, 3.17, 10.28], [3.07, 7.58, 11.2], [3.07, 5.66, 11.2], [1.54, 2.52, 12.09], [1.54, 0.62, 12.09], [3.07, 0.0, 12.98], [3.07, 5.03, 12.98], [3.07, 8.18, 12.98], [3.07, 3.15, 12.98], [1.54, 7.55, 13.87], [1.54, 5.66, 13.87], [0.0, 2.52, 14.75], [0.0, 0.62, 14.75], [1.54, 0.0, 15.64], [1.54, 5.03, 15.64], [1.54, 8.18, 15.64], [1.54, 3.15, 15.64], [3.07, 7.55, 16.53], [3.07, 5.66, 16.53], [1.54, 2.52, 17.41], [1.54, 0.62, 17.41], [3.07, 0.0, 18.3], [3.07, 5.03, 18.3], [3.07, 8.18, 18.3], [3.07, 3.15, 18.3], [1.54, 7.55, 19.19], [1.54, 5.66, 19.19], [0.0, 2.52, 20.08], [-0.0, 0.63, 20.08], [1.54, -0.0, 20.94], [1.55, 5.04, 20.99], [1.53, 8.18, 20.97], [1.54, 3.15, 20.93], [3.07, 7.54, 21.85], [3.1, 5.66, 21.87], [1.56, 2.52, 22.74], [1.55, 0.61, 22.71], [0.01, 0.02, 23.56], [0.06, 5.05, 23.69], [6.09, 8.22, 23.69], [0.01, 3.23, 23.39], [1.52, 7.52, 24.42], [1.55, 5.75, 24.45], [4.61, 2.4, 6.96], [4.61, 0.69, 6.9], [6.15, 9.98, 7.51], [6.15, 5.07, 7.81], [6.15, 8.19, 7.75], [6.15, 3.26, 7.52], [4.61, 7.62, 8.48], [4.61, 5.69, 8.55], [3.07, 2.47, 9.46], [3.07, 0.63, 9.43], [4.61, 0.0, 10.3], [4.61, 5.05, 10.36], [4.61, 8.18, 10.33], [4.61, 3.17, 10.28], [6.15, 7.58, 11.2], [6.15, 5.66, 11.2], [4.61, 2.52, 12.09], [4.61, 0.62, 12.09], [6.15, 0.0, 12.98], [6.15, 5.03, 12.98], [6.15, 8.18, 12.98], [6.15, 3.15, 12.98], [4.61, 7.55, 13.87], [4.61, 5.66, 13.87], [3.07, 2.52, 14.75], [3.07, 0.62, 14.75], [4.61, 0.0, 15.64], [4.61, 5.03, 15.64], [4.61, 8.18, 15.64], [4.61, 3.15, 15.64], [6.15, 7.55, 16.53], [6.15, 5.66, 16.53], [4.61, 2.52, 17.41], [4.61, 0.62, 17.41], [6.15, 0.0, 18.3], [6.15, 5.03, 18.3], [6.15, 8.18, 18.3], [6.15, 3.15, 18.3], [4.61, 7.55, 19.19], [4.61, 5.66, 19.19], [3.07, 2.52, 20.08], [3.08, 0.63, 20.07], [4.61, 0.01, 20.96], [4.61, 5.03, 20.98], [4.6, 8.19, 20.97], [4.62, 3.15, 20.95], [6.13, 7.55, 21.87], [6.14, 5.67, 21.85], [4.59, 2.53, 22.8], [4.61, 0.64, 22.76], [3.07, -0.01, 23.57], [3.05, 5.01, 23.74], [3.07, 8.2, 23.62], [3.05, 3.19, 23.5], [4.55, 7.47, 24.49], [4.65, 5.61, 24.59], [1.88, 4.31, 44.24], [6.1, 6.07, 43.1], [2.76, 6.72, 43.01], [4.69, 7.66, 42.41], [1.64, 5.15, 42.54], [0.45, 3.67, 41.92], [3.35, 4.33, 41.9], [1.38, 5.89, 40.71], [4.42, 6.87, 40.38], [2.44, 3.46, 39.18], [5.23, 4.19, 39.15], [1.06, 5.15, 38.59], [4.14, 7.67, 38.59], [3.06, 6.11, 38.02], [5.84, 6.84, 37.99], [3.82, 3.41, 36.8], [0.69, 4.38, 36.52], [4.81, 5.98, 35.32], [1.44, 6.71, 35.29], [3.44, 7.67, 34.72], [0.37, 5.15, 34.72], [5.44, 3.6, 34.16], [2.07, 4.33, 34.13], [0.04, 5.93, 32.93], [3.07, 6.9, 32.65], [1.04, 3.46, 31.45], [3.82, 4.2, 31.43], [5.81, 5.15, 30.86], [2.74, 7.67, 30.86], [1.59, 6.2, 30.06], [4.35, 6.73, 30.25], [2.37, 3.38, 29.08], [5.35, 4.44, 28.63], [3.18, 5.28, 27.37], [5.84, 6.52, 27.3], [1.76, 6.82, 27.67], [4.99, 4.8, 26.64], [4.18, 2.97, 26.47], [0.64, 3.91, 26.5], [4.2, 7.9, 26.02], [1.88, 9.34, 44.24], [6.1, 1.04, 43.1], [2.76, 1.69, 43.01], [4.69, 2.62, 42.41], [1.64, 0.12, 42.54], [0.45, 8.7, 41.92], [3.35, 9.36, 41.9], [1.38, 0.86, 40.71], [4.42, 1.84, 40.38], [2.44, 8.49, 39.18], [5.23, 9.22, 39.15], [1.06, 0.12, 38.59], [4.14, 2.64, 38.59], [3.06, 1.08, 38.02], [5.84, 1.81, 37.99], [3.82, 8.44, 36.8], [0.69, 9.41, 36.52], [4.81, 0.95, 35.32], [1.44, 1.68, 35.29], [3.44, 2.63, 34.72], [0.37, 0.12, 34.72], [5.44, 8.63, 34.16], [2.07, 9.36, 34.13], [0.04, 0.89, 32.93], [3.07, 1.86, 32.65], [1.04, 8.49, 31.45], [3.82, 9.23, 31.43], [5.81, 0.12, 30.86], [2.74, 2.64, 30.86], [1.71, 1.02, 30.45], [4.5, 1.87, 30.35], [2.55, 8.38, 29.03], [5.56, 9.02, 29.03], [3.33, 0.85, 28.14], [0.28, 1.43, 28.08], [2.07, 2.33, 27.09], [5.06, 0.05, 27.33], [2.99, 0.53, 25.11], [1.53, 8.24, 25.93], [0.18, 0.72, 25.02]], "largest_force_eV_per_A": 0.042}, "notes_on_the_results": {"warnings": ["The slab of SiC carries a field, by which its levels are put 0.14 eV higher at the interface than in its middle. The values are less sure for that.", "Alone, the slab of SiC has states deep in its gap, as a face that isn't fully reconstructed does. Its bare levels, the dipole and the work may therefore be far from a real surface's, and so may the line-up where the crystals hardly bond.", "CaSnF₆'s bare levels, and so the dipole, are those of its partly filled plane, and may be far from a real surface's. So may the line-up, where the crystals hardly bond.", "The joined cell has next to no gap in r²SCAN, so the offsets depend on how the states there are filled.", "The joined cell has rearranged, moving an atom of F in CaSnF₆ by 2.6 Å, and another search could end elsewhere.", "The crystals have begun to react or mix, and the values include that. These atoms have lost at least half of their shortest bonds to their own crystal, and are bonded to the other: 4 F of CaSnF₆ (from Sn to Si)."]}, "run_times": ["structure search with the learned potential PET-MAD and D3 (192 atoms): 577 s on 16 vCPUs (AMD EPYC).", "r²SCAN+rVV10 potentials and edges of a bulk crystal in our DFT code, 2 runs (8 atoms): 6 to 9 s each on 16 vCPUs (AMD EPYC).", "HSE06 band edges of a bulk crystal in our DFT code, 2 runs (8 atoms): 6 to 7 s each on 16 vCPUs (AMD EPYC).", "r²SCAN+rVV10 relaxation of a slab in our DFT code, 3 runs (80 to 192 atoms): 93 to 1,088 s each on 16 vCPUs (AMD EPYC).", "r²SCAN+rVV10 single point of a slab in our DFT code, 3 runs (80 to 192 atoms): 35 to 161 s each on 16 vCPUs (AMD EPYC, Intel Xeon)."]}